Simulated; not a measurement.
{"property": "segregation of a dopant, solute or vacancy to a planar fault", "host": "SiC", "host_structure": "zinc-blende", "fault": "antiphase boundary on (1 1 0)", "guest": "V on a site of Si, at a charge of +1", "series": ["Guests on sites of Si at the antiphase boundary on (1 1 0) in zinc-blende SiC"], "definition": "A segregation energy is that of the cell with the guest at a site, less that with it at the reference, 8.5 Å from the fault's middle. A negative one means that the fault binds the guest. The two elements change places across the boundary, so that as built like atoms bond, as many of each. As the clean fault relaxed, its two sides moved 0.4 Å sideways from the ideal structure's. The cell has a uniform background of opposite charge, and no free carriers. The record is for this charge alone, which needn't be the stable one.", "method": "r²SCAN, with plane waves and PAW, in a fixed periodic cell of 352 sites, in which the faults lie 17 Å apart and the guest 10.7 Å from its images. The learned potential PET-MAD, which knows no charge, relaxed 23 starts, with the guest or its neighbours pushed off each site. r²SCAN relaxed every atom, from each ideal site, shaken and without symmetry. The plane waves faded out smoothly about a cutoff of 390 eV, with Gaussian smearing of 0.01 eV, and energies are taken to zero width. The k-mesh was 2×2×1, shifted off Γ. The DFT code's search for lower electronic states ran on each final structure, and included magnetic ones. HSE06 and PBEsol repeated the main sites as single points on r²SCAN's structures, at 390 and 390 eV. The structures were scaled by 1.000 for PBEsol, which brings the pure host to that functional's own volume. There is no spin–orbit coupling, and no vibration or temperature. Neighbours are listed out to 2.30 Å, or to 1.22 times the nearest one's distance if that is more.", "known_errors": "No segregation energy has been checked against a measurement. Wider or longer cells moved ten guests' energies by 0.003 eV (3%) on average, and at most by 0.019. A search with about three times the starts, and harder shakes, changed one of 32 cases drawn at random by over 0.01 eV: an interstitial H, by 0.08. None of those guests had a lone pair.", "segregation_energy_on_the_site_nearest_the_fault's_middle_eV": {"r2SCAN": -0.119, "HSE06": -0.2, "PBEsol": -0.097}, "agreement": "The methods agree on the sign. They span 0.103, or 74% of their mean size.", "lowest_site_near_the_fault": {"height_ang": -2.32, "segregation_energy_eV": {"r2SCAN": -0.412, "HSE06": -0.355, "PBEsol": -0.413}}, "sites": [{"height_ang": -0.87, "segregation_energy_eV": {"r2SCAN": -0.119, "HSE06": -0.2, "PBEsol": -0.097}, "r2SCAN": {"without_the_guest": {"neighbours_ang": "1 C at 1.869, 2 C at 1.894, 1 Si at 2.290"}, "neighbours_ang": "1 C at 1.901, 2 C at 1.928", "move_off_the_site_ang": 0.1, "gap_on_a_mesh_that_misses_the_band_edges_eV": 0.16}}, {"height_ang": -2.32, "segregation_energy_eV": {"r2SCAN": -0.412, "HSE06": -0.355, "PBEsol": -0.413}, "r2SCAN": {"without_the_guest": {"neighbours_ang": "2 C at 1.884, 1 C at 1.900, 1 C at 1.925"}, "neighbours_ang": "2 C at 1.928, 1 C at 1.940, 1 C at 1.993", "move_off_the_site_ang": 0.04, "gap_on_a_mesh_that_misses_the_band_edges_eV": 0.15}}, {"height_ang": -3.91, "segregation_energy_eV": {"r2SCAN": -0.146}, "r2SCAN": {"without_the_guest": {"neighbours_ang": "1 C at 1.866, 1 C at 1.881, 2 C at 1.886"}, "neighbours_ang": "1 C at 1.905, 3 C at 1.924", "move_off_the_site_ang": 0.02, "gap_on_a_mesh_that_misses_the_band_edges_eV": 0.32}}, {"height_ang": -5.43, "segregation_energy_eV": {"r2SCAN": -0.021}, "r2SCAN": {"without_the_guest": {"neighbours_ang": "2 C at 1.886, 1 C at 1.891, 1 C at 1.899"}, "neighbours_ang": "3 C at 1.921, 1 C at 1.934", "move_off_the_site_ang": 0.01, "gap_on_a_mesh_that_misses_the_band_edges_eV": 0.26}}, {"height_ang": -6.98, "segregation_energy_eV": {"r2SCAN": -0.015}, "r2SCAN": {"without_the_guest": {"neighbours_ang": "2 C at 1.882, 2 C at 1.887"}, "neighbours_ang": "2 C at 1.916, 2 C at 1.922", "move_off_the_site_ang": 0.0, "gap_on_a_mesh_that_misses_the_band_edges_eV": 0.38}}, {"height_ang": 8.52, "role": "the reference", "stands_at_eV": 0.0, "r2SCAN": {"without_the_guest": {"neighbours_ang": "4 C at 1.888"}, "neighbours_ang": "4 C at 1.921", "move_off_the_site_ang": 0.01, "gap_on_a_mesh_that_misses_the_band_edges_eV": 0.37}}], "clean_fault_r2SCAN": {"energy_mJ_per_m2": 2265, "expansion_along_the_normal_ang": 0.091, "volume_for_each_site_ang3": 10.39}, "perfect_crystal_r2SCAN": {"space_group": "F-43m (216)", "unstrained_cell_to_which_the_indices_refer": {"a_ang": 4.356, "b_ang": 4.356, "c_ang": 4.356, "alpha": 90.0, "beta": 90.0, "gamma": 90.0}, "bulk_modulus_at_fixed_shape_and_sites_GPa": 227, "unstrained_gap_eV": 1.72}, "structures_r2SCAN": {"about": "The atoms are those nearest the guest, in Å from it, with z along the fault's normal.", "cell_ang": [[6.161, -8.713, 0.0], [6.161, 8.713, 0.0], [0.0, 0.0, 34.066]], "at_a_height_of_-0.87_ang": ["V 0.000 0.000 0.000", "C 0.000 -1.207 -1.469", "C -1.606 1.054 0.166", "C 1.606 1.054 0.166", "Si 0.000 -1.639 1.800", "C -1.529 1.672 1.633", "C 1.529 1.672 1.633", "Si -1.544 2.112 -1.462", "Si 1.544 2.112 -1.462", "Si 0.000 -0.075 -3.012", "Si 3.102 -0.116 0.013", "Si -3.102 -0.116 0.013", "Si -1.561 -2.279 -1.423", "Si 1.561 -2.280 -1.423", "Si 0.000 2.795 1.766", "C 0.000 -0.506 3.275"], "at_the_reference": ["V 0.000 0.000 0.000", "C 1.566 -1.111 0.000", "C -1.566 -1.111 0.000", "C 0.000 1.105 -1.574", "C 0.000 1.105 1.574", "Si 1.564 2.192 -1.539", "Si 1.564 2.192 1.539", "Si -1.564 2.192 -1.539", "Si -1.564 2.192 1.539", "Si 3.102 0.016 0.000", "Si -3.102 0.016 0.000", "Si 1.537 -2.194 -1.565", "Si 1.537 -2.194 1.565", "Si -1.537 -2.194 -1.565", "Si -1.537 -2.194 1.565", "Si 0.000 -0.022 -3.118", "Si 0.000 -0.022 3.118"]}, "run_times": ["r²SCAN relaxation of the perfect crystal, in the DFT code (2 atoms): 8 s on 8 vCPUs (AMD EPYC).", "a search of a boundary's structures on the learned potential PET-MAD (44 atoms): 53 s on 16 vCPUs (Intel Xeon).", "r²SCAN relaxation of a fault, with single points of it and of the perfect crystal, in the DFT code (44 atoms): 201 s on 16 vCPUs (AMD EPYC).", "a search of a guest's sites and forms on the learned potential PET-MAD (352 atoms): 118 s on 16 vCPUs (Intel Xeon).", "r²SCAN runs of the wide cell without a guest, in the DFT code, 2 runs (352 atoms): 19 to 88 s each on 16 vCPUs (AMD EPYC).", "r²SCAN relaxation and single point of a guest at one site, in the DFT code, 6 runs (352 atoms): 518 to 1,342 s each on 16 vCPUs (AMD EPYC, Intel Xeon).", "HSE06 single points on r²SCAN's structures, in the DFT code (352 atoms): 3,728 s on 32 vCPUs (AMD EPYC 9755).", "PBEsol search for the perfect crystal's volume, in the DFT code (2 atoms): 3 s on 8 vCPUs (AMD EPYC).", "PBEsol single points on r²SCAN's structures, in the DFT code, 3 runs (352 atoms): 305 to 614 s each on 16 vCPUs (Intel Xeon, Intel Xeon 6975P-C)."]}